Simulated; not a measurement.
{"material": "Fm-3m TaN(100) on P6₃/mmc MoS₂(0001)", "family": "metals on semiconductors and insulators", "design": {"substrate": "MoS2", "film": "TaN Fm-3m", "fit": 1}, "method": "One abrupt interface between two stoichiometric slabs in vacuum, at 0 K, with the film strained to the substrate. Indices are on the axes of each space group's standard setting. Each crystal was relaxed beforehand in r²SCAN+rVV10 in VASP. The learned potential PET-MAD ranked its faces and endings, and with D3 chose the arrangement, and but for magnetic metals and some other magnets set the film's thinning and inner displacements and each slab's far face, which DFT holds as they are. r²SCAN+rVV10 in our DFT code (PAW, 480 eV, dipole correction) relaxed up to 6 Å on each side of the interface, and the same atoms of each slab alone, for up to three pairs of endings. The values are those of the pair with the highest work of separation less the cost of its two cuts, which is the potential's less what the bare slabs gain in DFT. Band edges are those of the unstrained bulk crystals in HSE06, plus any spin–orbit shift from r²SCAN in VASP, lined up by the atoms' potentials in each slab's middle, and followed to the interface along any field there.", "check_against_measurements": {"summary": "The barriers were compared with published measurements on 249 pairs, whatever face was measured and with a pair's two barriers related by its measured gap, and were 0.45 eV off for electrons and 0.53 for holes (root mean square), with the largest misses on wide gaps. Their differences between two substrates under one metal beat predicting none, though for electrons only narrowly without the gaps of over 5 eV, but those between two metals on one substrate didn't: they were 0.44 eV off against 0.38, though 70% of those measured at 0.2 eV or more had the right sign. The works were compared with those of 62 pairs, mostly from liquid drops on ceramics or glass and then raised by 28% (the median by which the solid metals' calculated surface energies exceed their liquids' measured surface tensions), and were 0.76 J/m² too high on average, most of all on nitrides, SiC and diamond, and their differences were worse than predicting none (1.04 against 0.54 J/m²). The dipole is unchecked. Where two metals' barriers were calculated to differ by 0.65 eV or more, the measured difference was typically a third of that, so a ranking of metals is the calculation's, and may not hold in real contacts. The 25 electron barriers that were calculated at 0.6 eV or less, with 1.5 eV or more for holes, were 0.5 eV too low on average. About a fifth of the library was added after this comparison: most of its magnets, ordered alloys and semimetals, every crystal of over 24 atoms, and those with Pr, Nd or a noble gas. Eleven electron barriers with those metals, seven of them Cr's, were then 0.77 eV off, or 0.43 without Cr on BN, which was 2.2 eV too low. Three more were stopped unfinished.", "properties": {"electron barrier": {"bar": "missed, with an error in a change of substrate of 0.63 eV, against a bar of 0.40 and 1.31 for predicting no change", "least_change_taken_as_resolved": "0.65 eV"}, "hole barrier": {"bar": "missed, with an error in a change of substrate of 0.80 eV, against a bar of 0.40 and 1.71 for predicting no change", "least_change_taken_as_resolved": "0.8 eV"}}, "failed": {"a barrier's change between two metals on one substrate": "an error of 0.44 eV, against a bar of 0.40 and 0.38 for predicting no change", "work of separation": "an error in a change of 1.04 J/m², against a bar of 0.45 and 0.54 for predicting no change"}}, "known_limit": "Against measurements of liquid metals on crystals with a gap, this method's works of separation did worse than predicting no change. They are those of ideal, clean faces, and can be many times the measured ones, above all on diamond, SiC and nitrides.", "warnings": ["Nothing tests how far the two crystals would react in time, or whether this interface could be grown. Other faces, endings or oxygen contents can give very different values."], "substrate": {"formula": "MoS2", "space_group": "P6_3/mmc", "lattice_lengths_A": [3.175, 3.175, 12.402], "face": "(0001)", "cells_in_the_ending": 1, "outer_planes_before_relaxing": "S, Mo at 1.6 Å", "on_the_relaxed_bare_face": "each element's outermost atom lies at a depth of 0.0 Å for S and 1.6 Å for Mo", "hse06_gap_eV": 1.45, "r2scan_rvv10_gap_without_spin_orbit_coupling_eV": 1.01, "spin_orbit_coupling_included": true, "bare_ionisation_energy_eV": 5.73, "bare_electron_affinity_eV": 4.29}, "film": {"formula": "TaN", "space_group": "Fm-3m", "lattice_lengths_A": [4.389, 4.389, 4.389], "face": "(100)", "cells_in_the_ending": 1, "outer_planes_before_relaxing": "TaN, TaN at 2.2 Å", "on_the_relaxed_bare_face": "each element's outermost atom lies at a depth of 0.0 Å for N and 0.4 Å for Ta", "note": "The lattice lengths are the unstrained crystal's, and the bare levels the strained film's.", "bare_work_function_eV": 3.04}, "fit": "7 cells of TaN(100) on 8 of MoS₂(0001), with [011] along [11-20], in 69.8 Å² and 180 atoms; the film is strained by +2.3% and +1.3% in the plane and −0.4% along its normal", "values": {"electron_barrier_eV": 0.37, "hole_barrier_eV": 1.08, "work_of_separation_J_per_m2": 0.98, "shortest_distance_across_A": 2.66, "interface_dipole_eV": -1.61}, "standard_errors": {}, "definitions": {"electron_barrier_eV": "The substrate's conduction edge less the Fermi level.", "hole_barrier_eV": "The Fermi level less the substrate's valence edge.", "work_of_separation_J_per_m2": "The energy to part the interface into two relaxed slabs, with the film still strained.", "shortest_distance_across_A": "The shortest distance between an atom of the substrate and one of the film.", "interface_dipole_eV": "How far joining raises the film's levels against the substrate's, from where a common vacuum level puts them."}, "search": ["the learned potential PET-MAD, with D3's dispersion, relaxed 32 placings, and has a work of separation of 1.10 J/m² for this one", "MoS₂ ends, before relaxing and in one cell of its face, in S, Mo at 1.6 Å", "TaN ends, before relaxing and in one cell of its face, in TaN, TaN at 2.2 Å"], "other_endings": [], "bonding": "shortest distance across 2.66 Å (Ta–S, the film's atom first); contacts within 1.17 times their covalent radii and 0.7 Å of both atoms' shortest: Ta–S 10.0 per nm² at 2.66–3.09 Å", "structure": {"cell_A": [[3.175, 0.0, 0.0], [-0.0, 21.995, 0.0], [0.0, 0.0, 50.4]], "symbols": "S Mo S S Mo S S Mo S S Mo S S Mo S S Mo S S Mo S S Mo S S Mo S S Mo S S Mo S S Mo S S Mo S S Mo S S Mo S S Mo S S Mo S S Mo S S Mo S S Mo S S Mo S S Mo S S Mo S S Mo S S Mo S S Mo S S Mo S S Mo S S Mo S S Mo S S Mo S S Mo S Ta N Ta N Ta N Ta N Ta N Ta N Ta N Ta N Ta N Ta N Ta N Ta N Ta N Ta N Ta N Ta N Ta N Ta N Ta N Ta N Ta N Ta N Ta N Ta N Ta N Ta N Ta N Ta N Ta N Ta N Ta N Ta N Ta N Ta N Ta N Ta N Ta N Ta N Ta N Ta N Ta N Ta N", "substrate_atoms": 96, "positions_from_the_learned_potential_A": [[1.59, 0.92, 7.46], [3.17, 1.83, 9.01], [1.59, 0.92, 10.57], [3.17, 1.83, 13.62], [1.59, 0.92, 15.18], [3.17, 1.83, 16.73], [1.59, 0.92, 19.82], [3.17, 1.83, 21.38], [1.59, 0.92, 22.93], [0.02, 1.76, 26.09], [1.61, 1.01, 27.74], [0.09, 2.09, 29.25], [3.17, 3.67, 7.46], [1.59, 4.58, 9.01], [3.17, 3.67, 10.57], [1.59, 4.58, 13.62], [-0.0, 3.67, 15.18], [1.59, 4.58, 16.73], [-0.0, 3.67, 19.82], [1.59, 4.58, 21.38], [-0.0, 3.67, 22.93], [1.58, 4.49, 25.82], [3.17, 3.71, 27.47], [1.56, 4.75, 28.92], [1.59, 6.42, 7.46], [3.17, 7.33, 9.01], [1.59, 6.42, 10.57], [3.17, 7.33, 13.62], [1.59, 6.42, 15.18], [3.17, 7.33, 16.73], [1.59, 6.42, 19.82], [3.17, 7.33, 21.38], [1.59, 6.42, 22.93], [0.03, 7.32, 25.68], [1.61, 6.42, 27.25], [0.05, 7.31, 28.78], [3.17, 9.17, 7.46], [1.59, 10.08, 9.01], [3.17, 9.17, 10.57], [1.59, 10.08, 13.62], [3.17, 9.16, 15.18], [1.59, 10.08, 16.73], [3.17, 9.16, 19.82], [1.59, 10.08, 21.38], [3.17, 9.16, 22.93], [1.59, 10.15, 25.79], [0.0, 9.13, 27.28], [1.57, 9.87, 28.89], [1.59, 11.92, 7.46], [3.17, 12.83, 9.01], [1.59, 11.92, 10.57], [3.17, 12.83, 13.62], [1.59, 11.91, 15.18], [3.17, 12.83, 16.73], [1.59, 11.91, 19.82], [3.17, 12.83, 21.38], [1.59, 11.91, 22.93], [0.02, 12.86, 26.06], [1.63, 11.82, 27.55], [0.08, 12.56, 29.23], [3.17, 14.66, 7.46], [1.59, 15.58, 9.01], [3.17, 14.67, 10.57], [1.59, 15.58, 13.62], [-0.0, 14.66, 15.18], [1.59, 15.58, 16.73], [-0.0, 14.66, 19.82], [1.59, 15.58, 21.38], [-0.0, 14.66, 22.93], [1.51, 15.56, 26.24], [3.08, 14.54, 27.76], [1.43, 15.44, 29.35], [1.59, 17.41, 7.46], [3.17, 18.33, 9.01], [1.59, 17.41, 10.57], [-0.0, 18.33, 13.62], [1.59, 17.41, 15.18], [-0.0, 18.33, 16.73], [1.59, 17.41, 19.82], [-0.0, 18.33, 21.38], [1.59, 17.41, 22.93], [0.01, 18.31, 26.29], [1.62, 17.37, 27.84], [0.08, 18.33, 29.4], [3.17, 20.16, 7.46], [1.59, 21.08, 9.01], [3.17, 20.16, 10.57], [1.59, 21.08, 13.62], [-0.0, 20.16, 15.18], [1.59, 21.08, 16.73], [-0.0, 20.16, 19.82], [1.59, 21.08, 21.38], [-0.0, 20.16, 22.93], [1.51, 21.06, 26.26], [3.08, 20.17, 27.83], [1.43, 21.22, 29.36], [1.9, 13.6, 42.6], [0.32, 15.18, 42.94], [0.46, 15.2, 40.68], [2.05, 13.63, 40.46], [1.91, 13.62, 38.29], [0.31, 15.2, 38.44], [0.67, 15.18, 36.27], [2.27, 13.63, 36.1], [2.06, 13.54, 33.9], [0.48, 15.17, 34.06], [0.9, 15.26, 31.88], [2.25, 13.7, 31.74], [1.9, 10.46, 42.6], [0.32, 12.03, 42.94], [0.46, 12.06, 40.68], [2.05, 10.49, 40.46], [1.91, 10.48, 38.29], [0.31, 12.05, 38.44], [0.67, 12.04, 36.27], [2.25, 10.45, 36.09], [2.08, 10.57, 33.87], [0.49, 12.04, 34.07], [0.41, 12.13, 31.84], [2.24, 10.46, 31.74], [1.9, 7.32, 42.6], [0.32, 8.89, 42.94], [0.46, 8.91, 40.68], [2.05, 7.35, 40.46], [1.91, 7.34, 38.29], [0.31, 8.91, 38.44], [0.65, 8.88, 36.27], [2.25, 7.35, 36.04], [2.15, 7.34, 33.82], [0.53, 8.96, 34.04], [0.78, 8.81, 31.88], [2.35, 7.33, 31.58], [1.9, 4.17, 42.6], [0.32, 5.75, 42.94], [0.46, 5.77, 40.68], [2.05, 4.21, 40.46], [1.91, 4.2, 38.29], [0.31, 5.77, 38.44], [0.65, 5.81, 36.27], [2.26, 4.25, 36.1], [2.08, 4.11, 33.88], [0.53, 5.73, 34.04], [0.78, 5.85, 31.89], [2.27, 4.21, 31.75], [1.9, 1.03, 42.6], [0.32, 2.61, 42.94], [0.46, 2.63, 40.68], [2.05, 1.06, 40.46], [1.91, 1.05, 38.29], [0.31, 2.63, 38.44], [0.67, 2.64, 36.28], [2.27, 1.07, 36.1], [2.07, 1.13, 33.91], [0.49, 2.64, 34.08], [0.45, 2.54, 31.85], [2.25, 0.99, 31.75], [1.9, 19.88, 42.6], [0.32, 21.46, 42.94], [0.46, 21.48, 40.68], [2.05, 19.92, 40.46], [1.91, 19.91, 38.29], [0.31, 21.48, 38.44], [0.68, 21.5, 36.27], [2.29, 19.94, 36.14], [2.05, 19.85, 33.97], [0.49, 21.5, 34.07], [0.89, 21.44, 31.89], [2.31, 19.9, 31.82], [1.9, 16.74, 42.6], [0.32, 18.32, 42.94], [0.46, 18.34, 40.68], [2.05, 16.78, 40.46], [1.91, 16.76, 38.29], [0.31, 18.34, 38.44], [0.7, 18.34, 36.27], [2.29, 16.76, 36.14], [2.05, 16.81, 33.97], [0.46, 18.33, 34.11], [0.52, 18.35, 31.92], [2.3, 16.8, 31.82]], "relaxed_positions_A": [[1.59, 0.92, 7.46], [3.17, 1.83, 9.01], [1.59, 0.92, 10.57], [3.17, 1.83, 13.62], [1.59, 0.92, 15.18], [3.17, 1.83, 16.73], [1.59, 0.92, 19.82], [3.17, 1.83, 21.38], [1.59, 0.92, 22.93], [0.03, 1.8, 26.16], [1.62, 1.01, 27.77], [0.08, 2.05, 29.3], [3.17, 3.67, 7.46], [1.59, 4.58, 9.01], [3.17, 3.67, 10.57], [1.59, 4.58, 13.62], [0.0, 3.67, 15.18], [1.59, 4.58, 16.73], [0.0, 3.67, 19.82], [1.59, 4.58, 21.38], [0.0, 3.67, 22.93], [1.56, 4.5, 25.93], [3.16, 3.73, 27.57], [1.53, 4.78, 29.06], [1.59, 6.42, 7.46], [3.17, 7.33, 9.01], [1.59, 6.42, 10.57], [3.17, 7.33, 13.62], [1.59, 6.42, 15.18], [3.17, 7.33, 16.73], [1.59, 6.42, 19.82], [3.17, 7.33, 21.38], [1.59, 6.42, 22.93], [-0.01, 7.33, 25.77], [1.58, 6.42, 27.33], [0.0, 7.3, 28.88], [3.17, 9.17, 7.46], [1.59, 10.08, 9.01], [3.17, 9.17, 10.57], [1.59, 10.08, 13.62], [3.17, 9.16, 15.18], [1.59, 10.08, 16.73], [3.17, 9.16, 19.82], [1.59, 10.08, 21.38], [3.17, 9.16, 22.93], [1.55, 10.14, 25.91], [-0.04, 9.12, 27.38], [1.53, 9.86, 29.02], [1.59, 11.92, 7.46], [3.17, 12.83, 9.01], [1.59, 11.92, 10.57], [3.17, 12.83, 13.62], [1.59, 11.91, 15.18], [3.17, 12.83, 16.73], [1.59, 11.91, 19.82], [3.17, 12.83, 21.38], [1.59, 11.91, 22.93], [0.01, 12.83, 26.13], [1.61, 11.82, 27.64], [0.06, 12.6, 29.29], [3.17, 14.66, 7.46], [1.59, 15.58, 9.01], [3.17, 14.67, 10.57], [1.59, 15.58, 13.62], [0.0, 14.66, 15.18], [1.59, 15.58, 16.73], [0.0, 14.66, 19.82], [1.59, 15.58, 21.38], [0.0, 14.66, 22.93], [1.51, 15.55, 26.28], [3.08, 14.54, 27.8], [1.45, 15.5, 29.34], [1.59, 17.41, 7.46], [3.17, 18.33, 9.01], [1.59, 17.41, 10.57], [0.0, 18.33, 13.62], [1.59, 17.41, 15.18], [0.0, 18.33, 16.73], [1.59, 17.41, 19.82], [0.0, 18.33, 21.38], [1.59, 17.41, 22.93], [0.07, 18.33, 26.25], [1.67, 17.41, 27.81], [0.14, 18.34, 29.36], [3.17, 20.16, 7.46], [1.59, 21.08, 9.01], [3.17, 20.16, 10.57], [1.59, 21.08, 13.62], [0.0, 20.16, 15.18], [1.59, 21.08, 16.73], [0.0, 20.16, 19.82], [1.59, 21.08, 21.38], [0.0, 20.16, 22.93], [1.55, 21.1, 26.27], [3.14, 20.17, 27.81], [1.48, 21.18, 29.35], [1.97, 13.61, 42.66], [0.39, 15.18, 43.0], [0.53, 15.2, 40.74], [2.12, 13.64, 40.53], [1.98, 13.63, 38.35], [0.38, 15.2, 38.5], [0.83, 15.23, 36.37], [2.4, 13.64, 36.14], [2.34, 13.53, 33.94], [0.67, 15.13, 34.13], [0.92, 15.37, 31.95], [2.26, 13.77, 31.81], [1.97, 10.46, 42.66], [0.39, 12.04, 43.0], [0.53, 12.06, 40.74], [2.12, 10.5, 40.53], [1.98, 10.49, 38.35], [0.38, 12.06, 38.5], [0.84, 12.08, 36.39], [2.4, 10.5, 36.14], [2.34, 10.47, 33.92], [0.77, 11.99, 34.14], [0.47, 12.2, 31.91], [2.39, 10.54, 31.76], [1.97, 7.32, 42.66], [0.39, 8.9, 43.0], [0.53, 8.92, 40.74], [2.12, 7.35, 40.53], [1.98, 7.34, 38.35], [0.38, 8.92, 38.5], [0.83, 8.93, 36.37], [2.4, 7.36, 36.12], [2.19, 7.37, 33.9], [0.67, 8.92, 34.12], [1.05, 8.94, 31.93], [2.58, 7.34, 31.74], [1.97, 4.18, 42.66], [0.39, 5.76, 43.0], [0.53, 5.78, 40.74], [2.12, 4.21, 40.53], [1.98, 4.2, 38.35], [0.38, 5.78, 38.5], [0.83, 5.8, 36.36], [2.4, 4.23, 36.14], [2.33, 4.26, 33.93], [0.68, 5.81, 34.12], [1.09, 5.74, 31.93], [2.43, 4.15, 31.77], [1.97, 1.04, 42.66], [0.39, 2.61, 43.0], [0.53, 2.63, 40.74], [2.12, 1.07, 40.53], [1.98, 1.06, 38.35], [0.38, 2.63, 38.5], [0.84, 2.64, 36.39], [2.4, 1.07, 36.15], [2.34, 1.18, 33.95], [0.77, 2.74, 34.13], [0.49, 2.48, 31.91], [2.26, 0.92, 31.82], [1.97, 19.89, 42.66], [0.39, 21.47, 43.0], [0.53, 21.49, 40.74], [2.12, 19.92, 40.53], [1.98, 19.91, 38.35], [0.38, 21.49, 38.5], [0.83, 21.49, 36.38], [2.4, 19.93, 36.15], [2.19, 19.97, 33.96], [0.67, 21.57, 34.14], [0.93, 21.31, 31.95], [2.51, 19.83, 31.78], [1.97, 16.75, 42.66], [0.39, 18.32, 43.0], [0.53, 18.35, 40.74], [2.12, 16.78, 40.53], [1.98, 16.77, 38.35], [0.38, 18.34, 38.5], [0.83, 18.36, 36.36], [2.4, 16.78, 36.15], [2.2, 16.73, 33.95], [0.64, 18.35, 34.14], [0.93, 18.34, 31.99], [2.5, 16.85, 31.77]], "largest_force_eV_per_A": 0.077}, "run_times": ["structure search with the learned potential PET-MAD and D3 (180 atoms): 425 s on 16 vCPUs (AMD EPYC).", "r²SCAN+rVV10 potentials and edges of a bulk crystal in our DFT code (6 atoms): 5 s on 16 vCPUs (Intel Xeon).", "HSE06 band edges of a bulk crystal in our DFT code (6 atoms): 6 s on 16 vCPUs (AMD EPYC).", "r²SCAN+rVV10 relaxation of a slab in our DFT code, 6 runs (84 to 180 atoms): 77 to 3,981 s each on 16 vCPUs (Intel Xeon).", "r²SCAN+rVV10 single point of a slab in our DFT code (180 atoms): 353 s on 60 vCPUs (AMD EPYC).", "r²SCAN+rVV10 single point of a slab in our DFT code, 2 runs (84 to 96 atoms): 128 to 130 s each on 16 vCPUs (Intel Xeon)."]}